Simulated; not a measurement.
{"series": "Pairs of Al on a site of Si with a defect between the sites in silicon, at the charge 0", "what_changes": "the partner", "about": "These values are gathered from the members' own records, and the series may have further members that aren't given here. A pair of members is compared in the methods that have both. The methods disagree on it if two put it in opposite orders, each by more than any stated margin, and it's otherwise too close to tell if one is within that margin. Signs are counted likewise. A percentage is null where the mean size is within the margin. Agreement between methods doesn't show that they're right.", "quantities": [{"quantity": "the relaxation volume, in Å³", "methods_and_checks": ["Plane-wave PAW DFT, from supercells' stresses, with each method on its own lattice. Against measurements, and as a share of their mean size, HSE06 missed the volumes of 12 dopants in Si, Ge, GaAs and diamond by 20% on average, the pressure shifts of 16 levels in Si, Ge, GaAs and InP by 19%, and the traceless dipoles of 6 defects in Si and diamond by 26%, with every clear sign right. Most of those levels' shifts are largely the band's own. No other host was checked, and so no oxide or nitride."], "members": [{"member": "an interstitial C", "HSE06": 11.4, "DD-r²SCAN": 11.6, "r²SCAN": 11.6}, {"member": "an interstitial Co", "HSE06": 8.2, "DD-r²SCAN": 7.3, "r²SCAN": 6.4}, {"member": "an interstitial Cr", "HSE06": 12.8, "DD-r²SCAN": 12.2, "r²SCAN": 11.4}, {"member": "an interstitial Cu", "HSE06": 10.4, "DD-r²SCAN": 9.7, "r²SCAN": 9.5}, {"member": "an interstitial F", "HSE06": 17.5, "DD-r²SCAN": 17.3, "r²SCAN": 17.4}, {"member": "an interstitial Fe", "HSE06": 9.3, "DD-r²SCAN": 8.4, "r²SCAN": 7.5}, {"member": "an interstitial H", "HSE06": 12.2, "DD-r²SCAN": 12.1, "r²SCAN": 12.2}, {"member": "an interstitial Li", "HSE06": 10.6, "DD-r²SCAN": 10.8, "r²SCAN": 10.8}, {"member": "an interstitial Na", "HSE06": 18.8, "DD-r²SCAN": 18.9, "r²SCAN": 19.1}, {"member": "an interstitial Ni", "HSE06": 11.8, "DD-r²SCAN": 11.0, "r²SCAN": 10.8}], "agreement": {"margin": 0.7, "all methods": {"on_each_member's_sign": {"agree": 10, "disagree": 0}, "on_each_pair's_order": {"agree": 36, "disagree": 0, "too_close_to_tell": 9}}, "DD-r²SCAN against HSE06": {"on_each_member's_sign": {"agree": 10, "disagree": 0}, "on_each_pair's_order": {"agree": 38, "disagree": 0, "too_close_to_tell": 7}, "mean_difference": -0.37, "mean_absolute_difference_as_percent_of_the_mean_size": 3.8, "mean_absolute_difference_in_changes_between_members_as_percent_of_their_mean_size": 14.3}, "r²SCAN against HSE06": {"on_each_member's_sign": {"agree": 10, "disagree": 0}, "on_each_pair's_order": {"agree": 36, "disagree": 0, "too_close_to_tell": 9}, "mean_difference": -0.63, "mean_absolute_difference_as_percent_of_the_mean_size": 6.3, "mean_absolute_difference_in_changes_between_members_as_percent_of_their_mean_size": 26.3}}}]}